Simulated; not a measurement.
{"material": "I4/mcm Mo₅Si₃(100) on R-3m KNdTe₂(10-14)", "family": "metals on semiconductors and insulators", "design": {"substrate": "KNdTe2", "film": "Mo5Si3", "fit": 1}, "method": "One abrupt interface between two stoichiometric slabs in vacuum, at 0 K, with the film strained to the substrate. Indices are on the axes of each space group's standard setting. Each crystal was relaxed beforehand in r²SCAN+rVV10 in VASP. The learned potential PET-MAD ranked its faces and endings, and with D3 chose the arrangement, and but for magnetic metals and some other magnets set the film's thinning and inner displacements and each slab's far face, which DFT holds as they are. r²SCAN+rVV10 in our DFT code (PAW, 480 eV, dipole correction) relaxed up to 6 Å on each side of the interface, and the same atoms of each slab alone, for up to three pairs of endings. The values are those of the pair with the highest work of separation less the cost of its two cuts, which is the potential's less what the bare slabs gain in DFT. Band edges are those of the unstrained bulk crystals in HSE06, plus any spin–orbit shift from r²SCAN in VASP, lined up by the atoms' potentials in each slab's middle, and followed to the interface along any field there.", "check_against_measurements": {"summary": "The barriers were compared with published measurements on 249 pairs, whatever face was measured and with a pair's two barriers related by its measured gap, and were 0.45 eV off for electrons and 0.53 for holes (root mean square), with the largest misses on wide gaps. Their differences between two substrates under one metal beat predicting none, though for electrons only narrowly without the gaps of over 5 eV, but those between two metals on one substrate didn't: they were 0.44 eV off against 0.38, though 70% of those measured at 0.2 eV or more had the right sign. The works were compared with those of 62 pairs, mostly from liquid drops on ceramics or glass and then raised by 28% (the median by which the solid metals' calculated surface energies exceed their liquids' measured surface tensions), and were 0.76 J/m² too high on average, most of all on nitrides, SiC and diamond, and their differences were worse than predicting none (1.04 against 0.54 J/m²). The dipole is unchecked. Where two metals' barriers were calculated to differ by 0.65 eV or more, the measured difference was typically a third of that, so a ranking of metals is the calculation's, and may not hold in real contacts. The 25 electron barriers that were calculated at 0.6 eV or less, with 1.5 eV or more for holes, were 0.5 eV too low on average. About a fifth of the library was added after this comparison: most of its magnets, ordered alloys and semimetals, every crystal of over 24 atoms, and those with Pr, Nd or a noble gas. Eleven electron barriers with those metals, seven of them Cr's, were then 0.77 eV off, or 0.43 without Cr on BN, which was 2.2 eV too low. Three more were stopped unfinished.", "properties": {"electron barrier": {"bar": "missed, with an error in a change of substrate of 0.63 eV, against a bar of 0.40 and 1.31 for predicting no change", "least_change_taken_as_resolved": "0.65 eV"}, "hole barrier": {"bar": "missed, with an error in a change of substrate of 0.80 eV, against a bar of 0.40 and 1.71 for predicting no change", "least_change_taken_as_resolved": "0.8 eV"}}, "failed": {"a barrier's change between two metals on one substrate": "an error of 0.44 eV, against a bar of 0.40 and 0.38 for predicting no change", "work of separation": "an error in a change of 1.04 J/m², against a bar of 0.45 and 0.54 for predicting no change"}}, "known_limit": "Against measurements of liquid metals on crystals with a gap, this method's works of separation did worse than predicting no change. They are those of ideal, clean faces, and can be many times the measured ones, above all on diamond, SiC and nitrides.", "warnings": ["The 4f electrons of Nd are held in the core, as for a trivalent atom, by pslibrary's PAW files with an added f projector that was set by agreement with VASP.", "In real KNdTe₂, 4f levels can lie inside this gap, which may then be narrower, and neither code has them.", "Nothing tests how far the two crystals would react in time, or whether this interface could be grown. Other faces, endings or oxygen contents can give very different values."], "caution": "Some of these results are doubtful; see the notes after them.", "substrate": {"formula": "KNdTe2", "space_group": "R-3m", "lattice_lengths_A": [4.596, 4.596, 24.346], "face": "(10-14)", "cells_in_the_ending": 1, "outer_planes_before_relaxing": "KNdTe₂, KNdTe₂ at 3.5 Å", "on_the_relaxed_bare_face": "each element's outermost atom lies at a depth of 0.0 Å for Te, 0.1 Å for K and 0.5 Å for Nd", "hse06_gap_eV": 1.59, "r2scan_rvv10_gap_without_spin_orbit_coupling_eV": 1.52, "spin_orbit_coupling_included": true, "bare_ionisation_energy_eV": 4.67, "bare_electron_affinity_eV": 3.08}, "film": {"formula": "Mo5Si3", "space_group": "I4/mcm", "lattice_lengths_A": [9.634, 9.634, 4.892], "face": "(100)", "cells_in_the_ending": 1, "outer_planes_before_relaxing": "Mo₂, Mo₂Si₂ at 0.7 Å, Mo₂ at 1.5 Å, Si₂ at 2.4 Å", "on_the_relaxed_bare_face": "each element's outermost atom lies at a depth of 0.0 Å for Mo and 0.2 Å for Si", "note": "The lattice lengths are the unstrained crystal's, and the bare levels the strained film's.", "bare_work_function_eV": 4.22}, "fit": "2 cells of Mo₅Si₃(100) on 2 of KNdTe₂(10-14), with [010] along [1-210], in 89.1 Å² and 152 atoms; the film is strained by −0.9% and −4.6% in the plane and +2.2% along its normal", "values": {"electron_barrier_eV": 0.03, "hole_barrier_eV": 1.56, "work_of_separation_J_per_m2": 1.54, "shortest_distance_across_A": 2.75, "interface_dipole_eV": 1.11}, "standard_errors": {"electron_barrier_eV": 0.2, "hole_barrier_eV": 0.2, "interface_dipole_eV": 0.2}, "definitions": {"electron_barrier_eV": "The substrate's conduction edge less the Fermi level.", "hole_barrier_eV": "The Fermi level less the substrate's valence edge.", "work_of_separation_J_per_m2": "The energy to part the interface into two relaxed slabs, with the film still strained.", "shortest_distance_across_A": "The shortest distance between an atom of the substrate and one of the film.", "interface_dipole_eV": "How far joining raises the film's levels against the substrate's, from where a common vacuum level puts them.", "standard_errors": "Rough allowances for tied endings, a field in a slab, charge in r²SCAN's bands or a semimetal's gap on the k-mesh. They aren't statistical, and leave out the method's own error."}, "search": ["the learned potential PET-MAD, with D3's dispersion, relaxed 30 placings of 3 pairs of endings, and has a work of separation of 1.63 J/m² for this one", "KNdTe₂ ends, before relaxing and in one cell of its face, in KNdTe₂, KNdTe₂ at 3.5 Å", "Mo₅Si₃ ends, before relaxing and in one cell of its face, in Mo₂, Mo₂Si₂ at 0.7 Å, Mo₂ at 1.5 Å, Si₂ at 2.4 Å", "the potential has no spin, and was given La in place of Nd"], "other_endings": ["in the same DFT with Mo₅Si₃ ending in Mo₂, Si₂ at 1.0 Å, Mo₂ at 1.9 Å, Mo₂Si₂ at 2.7 Å, which ranks 0.15 J/m² behind: electron barrier 0.69 eV, hole barrier 0.90 eV, dipole +0.28 eV and work of separation 1.15 J/m², with a bare work function of 4.06 eV for Mo₅Si₃ and Mo–Te nearest across (its joined cell's furthest atom, of K, moved 0.33 Å)", "in the same DFT with Mo₅Si₃ ending in Si₂, Mo₂ at 0.5 Å, Mo₂ at 1.0 Å, Si₂ at 1.6 Å, which ranks 0.55 J/m² behind: electron barrier 0.37 eV, hole barrier 1.22 eV, dipole +1.10 eV and work of separation 0.98 J/m², with a bare work function of 4.55 eV for Mo₅Si₃ and Mo–Te nearest across (its joined cell's furthest atom, of Te, moved 0.72 Å)"], "bonding": "shortest distance across 2.75 Å (Mo–Te, the film's atom first); contacts within 1.17 times their covalent radii and 0.7 Å of both atoms' shortest: Mo–Te 13.5 per nm² at 2.75–3.13 Å, Si–Nd 2.2 per nm² at 3.00–3.05 Å, Mo–Nd 3.4 per nm² at 3.15–3.18 Å, Si–K 2.2 per nm² at 3.38–3.40 Å, Mo–K 3.4 per nm² at 3.41–3.60 Å", "structure": {"cell_A": [[9.191, 0.0, 0.0], [0.0, 9.696, 0.0], [0.0, 0.0, 50.4]], "symbols": "Te K Nd Te Te K Nd Te Te K Nd Te Te K Nd Te Te K Nd Te Te K Nd Te Te K Nd Te Te K Nd Te Te K Nd Te Te K Nd Te Te K Nd Te Te K Nd Te Te K Nd Te Te K Nd Te Si Si Mo Mo Mo Mo Si Si Mo Mo Mo Mo Si Si Mo Mo Si Si Mo Mo Mo Mo Si Si Mo Mo Mo Mo Si Si Mo Mo Si Si Mo Mo Mo Mo Si Si Mo Mo Mo Mo Si Si Mo Mo Si Si Mo Mo Mo Mo Si Si Mo Mo Mo Mo Si Si Mo Mo Si Si Mo Mo Mo Mo Si Si Mo Mo Mo Mo Si Si Mo Mo Si Si Mo Mo Mo Mo Si Si Mo Mo Mo Mo Si Si Mo Mo", "substrate_atoms": 56, "positions_from_the_learned_potential_A": [[2.3, 8.79, 6.89], [4.6, 6.15, 7.06], [4.6, 1.19, 7.3], [2.3, 3.46, 7.22], [4.59, 1.32, 10.43], [2.3, 8.4, 10.45], [2.3, 3.59, 10.46], [9.19, 5.81, 10.59], [2.3, 3.62, 13.71], [4.6, 0.98, 13.85], [4.6, 5.83, 13.85], [2.3, 8.04, 13.99], [4.6, 5.8, 17.04], [2.3, 3.16, 17.18], [2.3, 8.01, 17.18], [0.0, 0.52, 17.32], [2.3, 7.98, 20.37], [4.6, 5.34, 20.51], [4.6, 0.49, 20.51], [2.3, 2.7, 20.66], [4.62, 0.51, 23.78], [2.3, 7.54, 23.72], [2.29, 2.77, 23.85], [9.12, 4.96, 24.19], [2.26, 2.65, 27.02], [0.15, 0.1, 27.16], [0.13, 4.97, 27.54], [2.26, 7.26, 27.03], [6.9, 8.79, 6.89], [0.01, 6.15, 7.06], [0.0, 1.19, 7.3], [6.89, 3.46, 7.22], [9.19, 1.32, 10.43], [6.89, 8.4, 10.45], [6.89, 3.59, 10.46], [4.59, 5.81, 10.59], [6.89, 3.62, 13.71], [9.19, 0.98, 13.85], [9.19, 5.83, 13.85], [6.89, 8.04, 13.99], [9.19, 5.8, 17.04], [6.89, 3.16, 17.18], [6.89, 8.01, 17.18], [4.6, 0.52, 17.32], [6.89, 7.98, 20.37], [9.19, 5.34, 20.51], [9.19, 0.49, 20.51], [6.89, 2.7, 20.66], [9.18, 0.5, 23.79], [6.91, 7.58, 23.84], [6.91, 2.73, 23.77], [4.67, 4.95, 24.18], [7.12, 2.59, 28.26], [4.42, 0.1, 27.09], [4.35, 4.97, 27.44], [7.17, 7.35, 28.35], [5.82, 2.56, 43.51], [2.89, 0.14, 43.5], [8.17, 2.53, 42.75], [0.54, 0.1, 42.75], [5.06, 4.99, 42.33], [3.65, 2.56, 42.32], [7.44, 4.97, 41.89], [1.28, 2.54, 41.89], [2.29, 4.98, 40.96], [6.42, 2.55, 40.97], [8.95, 3.76, 40.19], [8.95, 1.34, 40.19], [4.35, 3.77, 40.19], [4.35, 1.34, 40.19], [6.43, 0.13, 39.43], [2.28, 2.55, 39.42], [1.31, 0.13, 38.56], [7.4, 2.55, 38.56], [3.67, 0.13, 38.01], [5.04, 2.55, 38.02], [0.44, 2.55, 37.49], [8.27, 4.97, 37.49], [2.8, 2.58, 36.92], [5.91, 4.95, 36.92], [6.89, 2.55, 36.07], [1.82, 4.98, 36.07], [4.36, 1.34, 35.3], [4.36, 3.76, 35.28], [8.95, 1.34, 35.29], [8.95, 3.76, 35.29], [1.83, 2.55, 34.55], [6.88, 0.12, 34.54], [5.9, 2.54, 33.67], [2.82, 0.13, 33.64], [8.25, 2.55, 33.09], [0.46, 0.13, 33.12], [5.01, 4.97, 32.53], [3.71, 2.54, 32.53], [7.4, 4.98, 32.11], [1.33, 2.54, 32.12], [2.25, 4.97, 31.12], [6.45, 2.54, 31.16], [8.97, 3.75, 30.53], [8.98, 1.34, 30.51], [4.35, 3.76, 30.29], [4.34, 1.33, 30.25], [6.5, 0.14, 29.84], [2.23, 2.57, 29.78], [5.82, 7.41, 43.51], [2.89, 4.99, 43.5], [8.17, 7.38, 42.75], [0.54, 4.95, 42.75], [5.06, 0.14, 42.33], [3.65, 7.41, 42.32], [7.44, 0.12, 41.89], [1.28, 7.39, 41.89], [2.29, 0.13, 40.96], [6.42, 7.4, 40.97], [8.95, 8.61, 40.19], [8.95, 6.18, 40.19], [4.35, 8.62, 40.19], [4.35, 6.19, 40.19], [6.43, 4.98, 39.43], [2.28, 7.4, 39.42], [1.31, 4.98, 38.56], [7.4, 7.4, 38.56], [3.67, 4.98, 38.01], [5.04, 7.4, 38.02], [0.44, 7.4, 37.49], [8.27, 0.13, 37.49], [2.8, 7.42, 36.92], [5.91, 0.1, 36.92], [6.89, 7.39, 36.07], [1.82, 0.13, 36.07], [4.36, 6.19, 35.3], [4.36, 8.61, 35.28], [8.95, 6.19, 35.29], [8.95, 8.61, 35.29], [1.83, 7.4, 34.55], [6.88, 4.97, 34.55], [5.91, 7.39, 33.67], [2.81, 4.98, 33.65], [8.25, 7.41, 33.1], [0.46, 4.97, 33.12], [5.01, 0.13, 32.52], [3.72, 7.4, 32.53], [7.41, 0.12, 32.11], [1.34, 7.41, 32.13], [2.25, 0.13, 31.11], [6.45, 7.41, 31.16], [8.99, 8.62, 30.51], [8.98, 6.19, 30.53], [4.34, 8.62, 30.26], [4.36, 6.19, 30.29], [6.47, 4.96, 29.81], [2.23, 7.35, 29.79]], "relaxed_positions_A": [[2.3, 8.79, 6.89], [4.6, 6.15, 7.06], [4.6, 1.19, 7.3], [2.3, 3.46, 7.22], [4.59, 1.32, 10.43], [2.3, 8.4, 10.45], [2.3, 3.59, 10.46], [9.19, 5.81, 10.59], [2.3, 3.62, 13.71], [4.6, 0.98, 13.85], [4.6, 5.83, 13.85], [2.3, 8.04, 13.99], [4.6, 5.8, 17.04], [2.3, 3.16, 17.18], [2.3, 8.01, 17.18], [0.0, 0.52, 17.32], [2.3, 7.98, 20.37], [4.6, 5.34, 20.51], [4.6, 0.49, 20.51], [2.3, 2.7, 20.66], [4.63, 0.52, 23.69], [2.31, 7.5, 23.72], [2.31, 2.76, 23.87], [9.15, 4.89, 24.17], [2.29, 2.58, 26.97], [0.14, 0.07, 27.09], [0.21, 4.92, 27.54], [2.32, 7.22, 26.99], [6.9, 8.79, 6.89], [0.01, 6.15, 7.06], [0.0, 1.19, 7.3], [6.89, 3.46, 7.22], [9.19, 1.32, 10.43], [6.89, 8.4, 10.45], [6.89, 3.59, 10.46], [4.59, 5.81, 10.59], [6.89, 3.62, 13.71], [9.19, 0.98, 13.85], [9.19, 5.83, 13.85], [6.89, 8.04, 13.99], [9.19, 5.8, 17.04], [6.89, 3.16, 17.18], [6.89, 8.01, 17.18], [4.6, 0.52, 17.32], [6.89, 7.98, 20.37], [9.19, 5.34, 20.51], [9.19, 0.49, 20.51], [6.89, 2.7, 20.66], [9.19, 0.51, 23.7], [6.92, 7.54, 23.94], [6.93, 2.72, 23.73], [4.69, 4.88, 24.16], [7.2, 2.59, 28.22], [4.5, 0.07, 27.03], [4.31, 4.9, 27.46], [7.23, 7.31, 28.28], [5.79, 2.55, 43.5], [2.86, 0.13, 43.49], [8.14, 2.52, 42.75], [0.51, 0.09, 42.75], [5.03, 4.97, 42.32], [3.62, 2.55, 42.31], [7.4, 4.96, 41.89], [1.25, 2.53, 41.88], [2.26, 4.96, 40.96], [6.39, 2.54, 40.96], [8.92, 3.75, 40.18], [8.92, 1.32, 40.18], [4.32, 3.76, 40.18], [4.32, 1.33, 40.18], [6.4, 0.12, 39.42], [2.24, 2.54, 39.42], [1.28, 0.12, 38.55], [7.37, 2.54, 38.55], [3.64, 0.12, 38.01], [5.01, 2.54, 38.01], [0.41, 2.54, 37.48], [8.24, 4.96, 37.48], [2.77, 2.56, 36.91], [5.88, 4.93, 36.91], [6.85, 2.53, 36.06], [1.79, 4.96, 36.06], [4.32, 1.33, 35.29], [4.33, 3.75, 35.27], [8.92, 1.33, 35.28], [8.92, 3.75, 35.28], [1.8, 2.54, 34.52], [6.85, 0.11, 34.51], [5.85, 2.54, 33.65], [2.8, 0.12, 33.62], [8.2, 2.54, 33.09], [0.45, 0.12, 33.11], [4.98, 4.97, 32.49], [3.67, 2.53, 32.47], [7.4, 4.97, 32.04], [1.28, 2.52, 32.09], [2.23, 4.97, 31.08], [6.43, 2.53, 31.14], [8.99, 3.75, 30.43], [8.98, 1.31, 30.45], [4.35, 3.74, 30.24], [4.33, 1.31, 30.19], [6.51, 0.12, 29.79], [2.24, 2.59, 29.73], [5.79, 7.4, 43.5], [2.86, 4.98, 43.49], [8.14, 7.37, 42.75], [0.51, 4.94, 42.75], [5.03, 0.13, 42.32], [3.62, 7.4, 42.31], [7.4, 0.11, 41.89], [1.25, 7.38, 41.88], [2.26, 0.12, 40.96], [6.39, 7.39, 40.96], [8.92, 8.6, 40.18], [8.92, 6.17, 40.18], [4.32, 8.6, 40.18], [4.32, 6.18, 40.18], [6.4, 4.96, 39.42], [2.24, 7.39, 39.42], [1.28, 4.96, 38.55], [7.37, 7.38, 38.55], [3.64, 4.97, 38.01], [5.01, 7.38, 38.01], [0.41, 7.38, 37.48], [8.24, 0.11, 37.48], [2.77, 7.41, 36.91], [5.88, 0.09, 36.91], [6.85, 7.38, 36.06], [1.79, 0.12, 36.06], [4.32, 6.17, 35.29], [4.33, 8.6, 35.27], [8.92, 6.18, 35.28], [8.92, 8.6, 35.28], [1.8, 7.39, 34.52], [6.85, 4.96, 34.5], [5.85, 7.38, 33.65], [2.8, 4.96, 33.63], [8.2, 7.38, 33.09], [0.45, 4.96, 33.09], [4.99, 0.11, 32.48], [3.66, 7.39, 32.47], [7.4, 0.11, 32.07], [1.28, 7.4, 32.1], [2.21, 0.11, 31.05], [6.43, 7.39, 31.14], [8.98, 8.62, 30.46], [8.99, 6.18, 30.43], [4.34, 8.61, 30.2], [4.36, 6.18, 30.23], [6.45, 4.95, 29.79], [2.23, 7.33, 29.73]], "largest_force_eV_per_A": 0.066}, "notes_on_the_results": {"warnings": ["The Fermi level has reached r²SCAN's own conduction band, whose carriers hold it back, so the barriers are less sure. The edges are read just behind the relaxed atoms.", "The joined cell has rearranged, moving an atom of Te in KNdTe₂ by 1.2 Å, and another search could end elsewhere."]}, "run_times": ["structure search with the learned potential PET-MAD and D3 (152 atoms): 312 s on 16 vCPUs (AMD EPYC).", "r²SCAN+rVV10 potentials and edges of a bulk crystal in our DFT code (4 atoms): 5 s on 16 vCPUs (AMD EPYC).", "HSE06 band edges of a bulk crystal in our DFT code (4 atoms): 37 s on 16 vCPUs (AMD EPYC).", "r²SCAN+rVV10 relaxation of a slab in our DFT code, 7 runs (56 to 152 atoms): 91 to 587 s each on 16 vCPUs (AMD EPYC).", "r²SCAN+rVV10 single point of a slab in our DFT code, 3 runs (152 atoms): 183 to 397 s each on 60 vCPUs (AMD EPYC, Intel Xeon).", "r²SCAN+rVV10 single point of a slab in our DFT code, 4 runs (56 to 96 atoms): 87 to 117 s each on 16 vCPUs (AMD EPYC, Intel Xeon)."]}